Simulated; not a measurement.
{"property": "cleavage with guests", "host": "Si", "host_structure": "diamond-cubic", "plane": "(1 1 1)", "guest": "Ge on Si sites", "coverage": "7.8 per nm², which is 1 in 1 of the plane's own cells", "series": ["The cleavage of diamond-cubic Si on (1 1 1), with guests on Si sites, 1 in 1 cell", "The cleavage of diamond-cubic Si on (1 1 1), with Ge on Si sites"], "definition": "The guests lie in an ordered sheet at the cut. The work of separation is the energy to part the crystal at a cut, per unit area, and so is the sum of the two new faces' energies. The rigid one moves the two sides apart with no atom relaxed, and the traction is its slope with the opening. The relaxed work's change for each guest is the guest's energy on the new face less that in the crystal, which is the segregation energy in Rice and Wang's theory of embrittlement. A negative one weakens the crystal. The number of guests is fixed, as in a fast fracture, and every cell is neutral. The relaxed work takes them from their lowest form in the crystal to their lowest on a face, and the rigid one parts the crystal as it has relaxed around them. The rigid values are those of one cut. The cut one layer further along, or one that leaves the guests on the other half, can be weaker. Other defects of the same atoms in the crystal, such as an interstitial guest beside a vacancy, weren't searched, and may be lower. The z axis is the plane's normal, so a slab's upper face is (1 1 1).", "method": "r²SCAN in VASP 6.6.1 (a patched build), on 12 sites that are 18.8 Å thick, in a cell of 3.85 × 3.85 Å at 60°, with about 12.5 Å of vacuum once they're apart. The learned potential PET-MAD ranked the plane's cuts, of which r²SCAN's lowest was taken, and searched the clean faces for a reconstruction in this cell. It then relaxed the guest from the faces' outermost Si sites, and from each sort of Si site in the crystal, in 83 relaxations. r²SCAN relaxed the lowest forms, and every value and structure here is DFT's. In the crystal the plane's lattice and the cell's lean were held, and its height relaxed on the coarser mesh, so the traction at no opening isn't quite zero. Moments were tried with the guest on a face. Proposed forms in which a layer peels off, or a whole dense plane of a clean face slides onto other sites, were left out, since in a metastable crystal they begin another phase. The slab's middle, with 4 of its atoms, was held as in the crystal. The rest was relaxed on 36 k-points, and the energy is on 75 k-points, with Gaussian smearing of 0.1 eV and, where its faces differ, a dipole correction. A relaxation had that only if the slab has a gap and its two vacuum levels differ by over 1 eV. The closed cell has the same points in the plane, and its cut was opened by lengthening its third vector, with fewer points along that as it opens. All values are from plane waves to 600 eV and the PAW datasets Si and Ge_d_GW. Stresses were corrected for the basis's Pulay stress. Moments, parallel on each face, were tried on the atoms that lose bonds, in the rigid cut and in any low slab with a gap under 0.6 eV. A magnetic state is given if it's over 4 meV lower, so where moments are just setting in, a traction can be too high by a few per cent of the peak. PBEsol and r²SCAN+rVV10 repeated the key energies, and the traction at r²SCAN's peak, as single points on its structures, strained to their own lattices, but for r²SCAN+rVV10, which is on r²SCAN's. HSE06 repeated the relaxed work on the unstrained structures and 16 k-points, with r²SCAN's change to the finer mesh added. The other functionals had the starting moments of r²SCAN's magnetic states, and tried no others. Bader's charges are from critic2. Its grid moves them by up to 0.07 e among the perfect crystal's like atoms, whose mean is given. In Si's buckled faces they make the raised atoms positive, though those are usually held to take the electrons, so they aren't a measure of how the dangling bonds are filled. Neighbours are listed out to 2.87 Å, or to 1.22 times the nearest one's distance if that is more, and gaps are those on the k-mesh. There is no spin–orbit coupling, zero-point motion or temperature.", "known_errors": "Values of this sort haven't been checked against measurements. In a few tests, a finer k-mesh, a thicker slab or single points in a second code, our DFT code, moved a guest's change in the relaxed work by about 0.01 eV, or under 1% of its cell's work. A harder search of 9 random cases moved none by over 0.01 eV. Those forms are included, but a face, or a guest on a site, may have a lower one too. The changes in the rigid work and the traction depend far more on the guest's form, and on how it lies to the cut: with N in AlN, two equally low forms give the first as 0.0 and −1.0 eV. ", "change_in_the_relaxed_work_eV_per_guest": {"r2SCAN": -0.15, "PBEsol": -0.17, "r2SCAN+rVV10": -0.14, "HSE06": -0.16}, "agreement_on_that_change": "The methods agree on the sign. They span 0.03 eV, or 19% of their mean size.", "change_in_the_relaxed_work_percent": {"r2SCAN": -5.9, "PBEsol": -6.6, "r2SCAN+rVV10": -5.1, "HSE06": -6.4}, "change_in_the_rigid_work_eV_per_guest": {"r2SCAN": -0.16, "PBEsol": -0.18, "r2SCAN+rVV10": -0.15}, "change_in_the_peak_traction_percent": {"r2SCAN": -6.3, "PBEsol": -6.5, "r2SCAN+rVV10": -5.7}, "agreement_on_the_traction's_change": "The methods agree on the sign. They span 0.8 percentage points, or 13% of their mean size.", "relaxed_work_of_separation_J_per_m2": {"with_guests": {"r2SCAN": 2.95, "PBEsol": 3.04, "r2SCAN+rVV10": 3.23, "HSE06": 3.0}, "clean": {"r2SCAN": 3.14, "PBEsol": 3.26, "r2SCAN+rVV10": 3.4, "HSE06": 3.2}}, "peak_traction_GPa": {"with_guests": {"r2SCAN": 20.8, "PBEsol": 20.0, "r2SCAN+rVV10": 21.4}, "clean": {"r2SCAN": 22.2, "PBEsol": 21.4, "r2SCAN+rVV10": 22.7}}, "cut": {"bonds_broken_in_the_cell": "1 Si–Si of 2.36 Å", "outermost_atoms": "1 Si on both faces", "gap_between_its_atomic_planes_ang": 2.36}, "perfect_crystal_r2SCAN": {"space_group": "Fd-3m (227)", "conventional_cell_to_which_the_indices_refer": {"a_ang": 5.44}, "gap_eV": 0.8, "atoms": [{"element": "Si", "neighbours_ang": "4 Si at 2.356", "bader_charge_e": 0.0}]}, "guest_in_the_crystal_r2SCAN": {"distance_from_the_cut's_middle_ang": 1.2, "neighbours_ang": "3 Si at 2.371, 1 Si at 2.401", "bader_charge_e": -0.41, "expansion_along_the_normal_ang": 0.08, "gap_eV": 0.74, "starts_on_the_coarser_mesh": [{"start": "one of the search's", "ended": "as the one given"}, {"start": "a shake of the best", "energy_eV": 0.0}], "structure": {"cell_ang": [[3.847, 0.0, 0.0], [1.923, 3.331, 0.0], [0.0, 0.0, 18.923]], "atoms_ang": ["Si 1.923 1.110 1.219", "Si 3.847 2.221 2.000", "Si 3.847 2.221 4.357", "Si 5.770 3.331 5.141", "Si 5.770 3.331 7.497", "Si 7.693 4.442 8.281", "Si 7.693 4.442 10.636", "Si 9.617 5.552 11.420", "Si 9.617 5.552 13.776", "Si 11.540 6.663 14.561", "Si 11.540 6.663 16.909", "Ge 13.463 7.773 17.740"]}}, "guest_on_a_face_r2SCAN": {"face": "upper", "height_over_the_host's_outermost_atom_ang": 0.76, "neighbours_ang": "3 Si at 2.347", "bader_charge_e": -0.37, "moment_muB": 0.31, "work_function_eV": {"upper_face": 4.53, "lower_face": 4.44}, "moment_muB_per_cell": 1.98, "starts_on_the_coarser_mesh": [{"start": "one of the search's", "ended": "as the one given"}, {"start": "one of the search's", "energy_eV": 0.19, "face": "upper", "height_over_the_host's_outermost_atom_ang": -0.77, "neighbours_ang": "3 Si at 2.349, 1 Si at 2.431", "moment_muB": 0.02}, {"start": "a shake of the best", "energy_eV": 0.0}], "structure": {"cell_ang": [[3.847, 0.0, 0.0], [1.923, 3.331, 0.0], [0.0, 0.0, 29.0]], "atoms_ang": ["Si 1.923 1.110 6.329", "Si 3.847 2.221 7.021", "Si 3.847 2.221 9.399", "Si 5.770 3.331 10.174", "Si 5.770 3.331 12.532", "Si 7.693 4.442 13.317", "Si 7.693 4.442 15.672", "Si 9.617 5.552 16.458", "Si 9.617 5.552 18.816", "Si 11.540 6.663 19.593", "Si 11.540 6.663 21.964", "Ge 13.463 7.773 22.722"]}}, "clean_slab_r2SCAN": {"ionisation_energy_of_the_highest_filled_level_which_may_be_a_surface_state_eV": 4.5, "moment_muB_per_cell": 2.0, "largest_move_from_the_crystal's_sites_ang": 0.08}, "rigid_opening_with_guests_r2SCAN": {"columns": ["opening_ang", "energy_J_per_m2", "traction_GPa", "gap_eV", "largest_moment_muB"], "rows": ["0 | 0.0 | -0.04 | 0.74 | –", "0.25 | 0.235 | 16.0 | 0.73 | –", "0.45 | 0.605 | 20.2 | 0.7 | –", "0.6 | 0.915 | 20.8 | 0.67 | –", "0.65 | 1.019 | 20.8 | 0.65 | –", "0.9 | 1.524 | 19.3 | 0.51 | –", "1.4 | 2.356 | 12.5 | 0.2 | 0.13", "2.2 | 2.859 | 2.5 | 0.26 | 0.29", "apart | 2.992 | – | 0.26 | 0.31"]}, "rigid_opening_clean_r2SCAN": {"columns": ["opening_ang", "energy_J_per_m2", "traction_GPa", "gap_eV", "largest_moment_muB"], "rows": ["0 | 0.0 | 0.01 | 0.81 | –", "0.25 | 0.252 | 17.1 | 0.78 | –", "0.45 | 0.648 | 21.6 | 0.74 | –", "0.6 | 0.979 | 22.2 | 0.7 | –", "0.65 | 1.09 | 22.2 | 0.68 | –", "0.9 | 1.627 | 20.5 | 0.57 | –", "1.4 | 2.519 | 15.0 | 0.2 | –", "2.2 | 3.051 | 2.63 | 0.58 | 0.24", "apart | 3.193 | – | 0.67 | 0.26"]}, "run_times": ["r²SCAN relaxation of the crystal, in VASP (2 atoms): 70 s on 16 vCPUs (AMD EPYC).", "a search of cuts and their faces on the learned potential PET-MAD (12 atoms): 92 s on 16 vCPUs (AMD EPYC).", "r²SCAN relaxation of a slab, in VASP, 5 runs (12 atoms): 86 to 371 s each on 16 vCPUs (AMD EPYC).", "r²SCAN relaxation of a slab, from a shake, in VASP, 3 runs (12 atoms): 368 to 717 s each on 16 vCPUs (AMD EPYC).", "a search of faces in a wider cell on the learned potential PET-MAD (12 atoms): 137 s on 16 vCPUs (AMD EPYC).", "a search of a guest's sites on the learned potential PET-MAD (12 atoms): 110 s on 16 vCPUs (AMD EPYC).", "r²SCAN single point of the closed cell, in VASP, 5 runs (12 atoms): 17 to 77 s each on 16 vCPUs (AMD EPYC, Intel Xeon).", "r²SCAN single point of a slab, in VASP, 6 runs (12 atoms): 91 to 332 s each on 16 vCPUs (AMD EPYC, Intel Xeon).", "r²SCAN single point of a partly opened cut, in VASP, 14 runs (12 atoms): 47 to 225 s each on 16 vCPUs (AMD EPYC, Intel Xeon).", "PBEsol relaxation of the crystal, in VASP (2 atoms): 32 s on 16 vCPUs (AMD EPYC).", "PBEsol single point of the closed cell, in VASP, 2 runs (12 atoms): 16 to 30 s each on 16 vCPUs (AMD EPYC, Intel Xeon).", "PBEsol single point of a slab, in VASP, 4 runs (12 atoms): 53 to 104 s each on 16 vCPUs (AMD EPYC, Intel Xeon).", "PBEsol single point of a partly opened cut, in VASP, 2 runs (12 atoms): 18 to 24 s each on 16 vCPUs (Intel Xeon).", "r²SCAN+rVV10 single point of the closed cell, in VASP, 2 runs (12 atoms): 41 to 133 s each on 16 vCPUs (AMD EPYC, Intel Xeon).", "r²SCAN+rVV10 single point of a slab, in VASP, 4 runs (12 atoms): 137 to 251 s each on 16 vCPUs (AMD EPYC).", "r²SCAN+rVV10 single point of a partly opened cut, in VASP, 2 runs (12 atoms): 62 to 70 s each on 16 vCPUs (AMD EPYC, Intel Xeon).", "HSE06 single point of the closed cell, in VASP, 2 runs (12 atoms): 97 to 162 s each on 32 vCPUs (AMD EPYC).", "HSE06 single point of a slab, in VASP, 2 runs (12 atoms): 189 to 579 s each on 32 vCPUs (AMD EPYC).", "r²SCAN trial of moments, in VASP, 2 runs (12 atoms): 240 to 310 s each on 16 vCPUs (AMD EPYC, Intel Xeon).", "r²SCAN relaxation of the crystal with its guest, in VASP (12 atoms): 116 s on 16 vCPUs (AMD EPYC).", "r²SCAN relaxation of the crystal with its guest, from a shake, in VASP (12 atoms): 226 s on 16 vCPUs (AMD EPYC)."]}